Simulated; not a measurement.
{"series": "Adsorption of F on fluorinated SiO₂", "what_changes": "its form and face", "about": "These values are gathered from the members' own records, and the series may have further members that aren't given here. A pair of members is compared in the methods that have both. The methods disagree on it if two put it in opposite orders, each by more than any stated margin, and it's otherwise too close to tell if one is within that margin. Signs are counted likewise. A percentage is null where the mean size is within the margin. Agreement between methods doesn't show that they're right.", "quantities": [{"quantity": "adsorption energy, in eV", "methods_and_checks": ["Plane-wave PAW DFT, with one adsorbate in a periodic slab's cell. A learned potential proposed the poses, r²SCAN+rVV10 relaxed the best, and the other functionals took its lowest structure, which they relaxed again on metals and left as it was elsewhere, so another form may be lower in them. Each value is for the lowest structure found in which the adsorbate stays whole, counted from the clean slab and the free adsorbate, and is negative for binding. A member that reacted in every start, or in effect in its lowest structure, is missing. Reactions weren't searched for and no barrier was calculated, so a member with no remark on a lower product may be only metastable too. Members can also differ in their cell, as each one's coverage shows, and unlike surfaces in their slab's thickness and in how fully they're ended."], "members": [{"member": "α-quartz SiO₂(0001) with 9.7 F per nm²", "note": "0.7 per nm²; F bonded to the surface's Si at 1.56 Å, with 1 Si–O bond of the slab opened; its class is unchecked against measurements", "r²SCAN+rVV10": -0.95, "rev-vdW-DF2": -1.05, "RPBE-D3": -0.92, "HSE06-D3": -0.68, "ωB97M-V": -0.74}, {"member": "α-cristobalite SiO₂(101) with 4.9 F per nm²", "note": "0.6 per nm²; F bonded to the surface's Si at 1.57 Å, with 1 Si–O bond of the slab opened; its class is unchecked against measurements", "r²SCAN+rVV10": -1.02, "rev-vdW-DF2": -1.13, "RPBE-D3": -1.03, "HSE06-D3": -0.76, "ωB97M-V": -0.82}, {"member": "amorphous SiO₂ with 4.1 F per nm²", "note": "0.7 per nm²; F bonded to the surface's Si at 1.57 Å, with 1 Si–O bond of the slab opened; counted from a metastable form of the clean slab; its class is unchecked against measurements", "r²SCAN+rVV10": -1.71, "rev-vdW-DF2": -1.9, "RPBE-D3": -1.77, "HSE06-D3": -1.44, "ωB97M-V": -1.45}], "agreement": {"margin": 0.05, "all methods": {"on_each_member's_sign": {"agree": 3, "disagree": 0}, "on_each_pair's_order": {"agree": 3, "disagree": 0}}, "rev-vdW-DF2 against r²SCAN+rVV10": {"on_each_member's_sign": {"agree": 3, "disagree": 0}, "on_each_pair's_order": {"agree": 3, "disagree": 0}, "mean_difference": -0.133, "mean_absolute_difference_as_percent_of_the_mean_size": 10.9, "mean_absolute_difference_in_changes_between_members_as_percent_of_their_mean_size": 11.8}, "RPBE-D3 against r²SCAN+rVV10": {"on_each_member's_sign": {"agree": 3, "disagree": 0}, "on_each_pair's_order": {"agree": 3, "disagree": 0}, "mean_difference": -0.0133, "mean_absolute_difference_as_percent_of_the_mean_size": 2.7, "mean_absolute_difference_in_changes_between_members_as_percent_of_their_mean_size": 11.8}, "HSE06-D3 against r²SCAN+rVV10": {"on_each_member's_sign": {"agree": 3, "disagree": 0}, "on_each_pair's_order": {"agree": 3, "disagree": 0}, "mean_difference": 0.267, "mean_absolute_difference_as_percent_of_the_mean_size": 21.7, "mean_absolute_difference_in_changes_between_members_as_percent_of_their_mean_size": 1.3}, "ωB97M-V against r²SCAN+rVV10": {"on_each_member's_sign": {"agree": 3, "disagree": 0}, "on_each_pair's_order": {"agree": 3, "disagree": 0}, "mean_difference": 0.223, "mean_absolute_difference_as_percent_of_the_mean_size": 18.2, "mean_absolute_difference_in_changes_between_members_as_percent_of_their_mean_size": 7.9}}}]}